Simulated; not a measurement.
{"series": "Ordered monolayers: R = phenyl; bare rutile GeO₂(110); 2.80 molecules per nm²", "what_changes": "the head", "about": "These values are gathered from the members' own records, and the series may have further members that aren't given here. A pair of members is compared in the methods that have both. The methods disagree on it if two put it in opposite orders, each by more than any stated margin, and it's otherwise too close to tell if one is within that margin. Signs are counted likewise. A percentage is null where the mean size is within the margin. Agreement between methods doesn't show that they're right.", "quantities": [{"quantity": "the energy of the equation, per molecule, in eV", "methods_and_checks": ["Plane-wave PAW DFT in VASP 6.6.1, at 0 K with no vibrations. rev-vdW-DF2 relaxed the structures, and r²SCAN+rVV10, optB88-vdW and BEEF-vdW are single points on those. These calculations missed our marks against measured monolayers, as their changes of work function are off by 69 to 87%, mostly too negative, and their energies are unchecked. A second, harder search of 55 random layers found a packing over 0.1 eV lower for 3 of them, by up to 0.3 eV (16%). It moved their changes of work function, which depend strongly on the packing, by about 0.14 eV (12%) on average, and by up to 1.6 eV."], "members": [{"member": "R–COOH → RCOO* + H*", "rev-vdW-DF2": -2.19, "r²SCAN+rVV10": -2.61, "optB88-vdW": -2.38, "BEEF-vdW": -1.73}, {"member": "R–NH₂ → RNH₂*", "rev-vdW-DF2": -1.92, "r²SCAN+rVV10": -2.14, "optB88-vdW": -2.12, "BEEF-vdW": -1.43}, {"member": "R–OH → RO* + H*", "rev-vdW-DF2": -1.73, "r²SCAN+rVV10": -1.98, "optB88-vdW": -1.92, "BEEF-vdW": -1.25}, {"member": "R–PO(OH)₂ → RPO₃H* + H*", "rev-vdW-DF2": -3.25, "r²SCAN+rVV10": -3.74, "optB88-vdW": -3.48, "BEEF-vdW": -2.51}, {"member": "R–SH → RS* + H*", "rev-vdW-DF2": -1.73, "r²SCAN+rVV10": -1.93, "optB88-vdW": -1.91, "BEEF-vdW": -1.29}, {"member": "R–SO₃H → RSO₃* + H*", "rev-vdW-DF2": -2.55, "r²SCAN+rVV10": -3.0, "optB88-vdW": -2.81, "BEEF-vdW": -2.0}], "agreement": {"margin": 0.1, "all methods": {"on_each_member's_sign": {"agree": 6, "disagree": 0}, "on_each_pair's_order": {"agree": 14, "disagree": 0, "too_close_to_tell": 1}}, "r²SCAN+rVV10 against rev-vdW-DF2": {"on_each_member's_sign": {"agree": 6, "disagree": 0}, "on_each_pair's_order": {"agree": 14, "disagree": 0, "too_close_to_tell": 1}, "mean_difference": -0.338, "mean_absolute_difference_as_percent_of_the_mean_size": 15.2, "mean_absolute_difference_in_changes_between_members_as_percent_of_their_mean_size": 22.4}, "optB88-vdW against rev-vdW-DF2": {"on_each_member's_sign": {"agree": 6, "disagree": 0}, "on_each_pair's_order": {"agree": 14, "disagree": 0, "too_close_to_tell": 1}, "mean_difference": -0.208, "mean_absolute_difference_as_percent_of_the_mean_size": 9.3, "mean_absolute_difference_in_changes_between_members_as_percent_of_their_mean_size": 5.1}, "BEEF-vdW against rev-vdW-DF2": {"on_each_member's_sign": {"agree": 6, "disagree": 0}, "on_each_pair's_order": {"agree": 14, "disagree": 0, "too_close_to_tell": 1}, "mean_difference": 0.527, "mean_absolute_difference_as_percent_of_the_mean_size": 23.6, "mean_absolute_difference_in_changes_between_members_as_percent_of_their_mean_size": 17.2}}}, {"quantity": "the change of work function, in eV", "methods_and_checks": ["Plane-wave PAW DFT in VASP 6.6.1, at 0 K with no vibrations. rev-vdW-DF2 relaxed the structures, and r²SCAN+rVV10, optB88-vdW and BEEF-vdW are single points on those. These calculations missed our marks against measured monolayers, as their changes of work function are off by 69 to 87%, mostly too negative, and their energies are unchecked. A second, harder search of 55 random layers found a packing over 0.1 eV lower for 3 of them, by up to 0.3 eV (16%). It moved their changes of work function, which depend strongly on the packing, by about 0.14 eV (12%) on average, and by up to 1.6 eV."], "members": [{"member": "R–COOH → RCOO* + H*", "rev-vdW-DF2": -3.04, "r²SCAN+rVV10": -3.14, "optB88-vdW": -3.05, "BEEF-vdW": -2.99}, {"member": "R–NH₂ → RNH₂*", "rev-vdW-DF2": -2.31, "r²SCAN+rVV10": -2.35, "optB88-vdW": -2.33, "BEEF-vdW": -2.32}, {"member": "R–OH → RO* + H*", "rev-vdW-DF2": -1.16, "r²SCAN+rVV10": -1.16, "optB88-vdW": -1.17, "BEEF-vdW": -1.11}, {"member": "R–PO(OH)₂ → RPO₃H* + H*", "rev-vdW-DF2": -2.57, "r²SCAN+rVV10": -2.64, "optB88-vdW": -2.57, "BEEF-vdW": -2.53}, {"member": "R–SH → RS* + H*", "rev-vdW-DF2": -1.67, "r²SCAN+rVV10": -1.66, "optB88-vdW": -1.68, "BEEF-vdW": -1.62}, {"member": "R–SO₃H → RSO₃* + H*", "rev-vdW-DF2": -2.41, "r²SCAN+rVV10": -2.47, "optB88-vdW": -2.42, "BEEF-vdW": -2.36}], "agreement": {"margin": 0.3, "all methods": {"on_each_member's_sign": {"agree": 6, "disagree": 0}, "on_each_pair's_order": {"agree": 12, "disagree": 0, "too_close_to_tell": 3}}, "r²SCAN+rVV10 against rev-vdW-DF2": {"on_each_member's_sign": {"agree": 6, "disagree": 0}, "on_each_pair's_order": {"agree": 12, "disagree": 0, "too_close_to_tell": 3}, "mean_difference": -0.0433, "mean_absolute_difference_as_percent_of_the_mean_size": 2.1, "mean_absolute_difference_in_changes_between_members_as_percent_of_their_mean_size": 6.4}, "optB88-vdW against rev-vdW-DF2": {"on_each_member's_sign": {"agree": 6, "disagree": 0}, "on_each_pair's_order": {"agree": 12, "disagree": 0, "too_close_to_tell": 3}, "mean_difference": -0.01, "mean_absolute_difference_as_percent_of_the_mean_size": 0.5, "mean_absolute_difference_in_changes_between_members_as_percent_of_their_mean_size": 0.8}, "BEEF-vdW against rev-vdW-DF2": {"on_each_member's_sign": {"agree": 6, "disagree": 0}, "on_each_pair's_order": {"agree": 12, "disagree": 0, "too_close_to_tell": 3}, "mean_difference": 0.0383, "mean_absolute_difference_as_percent_of_the_mean_size": 1.9, "mean_absolute_difference_in_changes_between_members_as_percent_of_their_mean_size": 2.7}}}]}